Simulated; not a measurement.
{"material": "amorphous Al₅₉Y₃₅Si₆ oxide", "family": "silicate, aluminate and oxynitride glasses", "design": {"Al": 59, "Mg": 0, "Sr": 0, "La": 0, "Y": 35, "Sc": 0, "Ta": 0, "Ti": 0, "nitrogen": 0}, "nominal_atomic_percent": {"Al": 23.32, "Y": 13.83, "Si": 2.37, "O": 60.47}, "method": "One small cell of this glass, which a learned potential quenched from the melt. r²SCAN in the DFT code relaxed the atoms without spin, in a cell whose volume the potential had set, and HSE06 was run on the result. A gap lies between a cell's highest filled and lowest empty levels at Γ, so tail and defect states count. The formation energy is from the elements' crystals and O₂ and N₂ molecules, with no correction. The quench is many orders of magnitude faster than any real melt's, and the glass has no hydrogen or pores, so a deposited film may be denser or lighter. This composition may crystallise or unmix when it is really melted.", "check_against_measurements": "None of these values has been checked against measurements.", "atoms_in_the_cell": {"Al": 19, "O": 49, "Si": 2, "Y": 11}, "shows_crystalline_order": false, "formation_energy_ev_per_atom": -3.363, "r2scan_gap_ev": 4.323, "hse06_gap_ev": 5.335, "relaxation": {"converged": true, "steps": 8, "energy_change_ev": -0.061, "largest_force_left_ev_per_angstrom": 0.027}, "structure_from_the_learned_potential": {"cubic_cell_side_angstrom": 10.09, "positions_angstrom": {"Al": [[6.785, 0.771, 4.885], [2.782, 5.303, 8.737], [8.507, 9.316, 10.074], [5.103, 5.994, 6.617], [7.219, 9.292, 2.711], [6.352, 3.605, 5.343], [5.402, 5.526, 3.756], [0.003, 3.921, 8.579], [9.038, 8.798, 5.768], [6.744, 4.127, 8.462], [6.144, 1.133, 10.013], [2.115, 2.061, 3.557], [6.892, 8.577, 7.642], [2.94, 1.936, 9.006], [4.197, 8.709, 7.682], [4.626, 8.38, 4.512], [3.009, 4.558, 5.411], [5.191, 1.422, 7.262], [1.535, 9.471, 9.624]], "O": [[1.442, 1.07, 9.163], [5.583, 1.878, 5.604], [10.025, 8.753, 9.357], [8.341, 7.707, 6.993], [2.616, 8.887, 8.335], [2.315, 0.377, 4.122], [3.449, 6.497, 9.892], [5.908, 4.977, 9.718], [6.054, 9.83, 1.187], [9.996, 3.372, 0.205], [6.898, 7.481, 2.252], [1.012, 5.383, 8.523], [3.093, 3.663, 9.341], [8.442, 4.59, 8.464], [3.837, 8.174, 2.972], [7.956, 0.792, 9.505], [2.003, 9.223, 1.238], [9.908, 0.26, 6.095], [9.244, 4.11, 2.58], [7.893, 2.633, 5.606], [6.486, 2.51, 1.033], [8.815, 9.636, 1.658], [0.12, 2.942, 7.16], [7.394, 9.892, 6.323], [7.663, 0.977, 3.395], [9.855, 5.64, 4.904], [6.303, 2.359, 8.315], [8.582, 8.561, 4.062], [6.228, 4.661, 6.841], [5.815, 9.575, 4.002], [5.268, 6.802, 5.011], [5.522, 9.881, 8.067], [3.474, 5.33, 7.039], [1.979, 3.23, 4.892], [4.638, 4.287, 4.808], [2.403, 6.033, 4.653], [0.741, 8.059, 5.609], [7.418, 8.095, 9.362], [6.983, 4.797, 4.031], [0.726, 7.291, 3.123], [5.433, 7.392, 7.69], [3.444, 2.225, 2.45], [4.292, 1.343, 10.041], [1.657, 4.789, 1.733], [3.463, 1.566, 7.35], [4.668, 5.56, 2.178], [9.468, 5.99, 0.879], [3.848, 8.938, 5.981], [0.391, 1.817, 3.097]], "Si": [[0.127, 4.582, 1.315], [0.952, 6.736, 4.676]], "Y": [[9.788, 3.408, 4.823], [2.589, 6.774, 1.875], [8.647, 1.489, 7.403], [8.516, 6.306, 3.081], [1.988, 0.088, 6.345], [4.533, 3.597, 1.028], [3.97, 0.115, 2.036], [0.443, 9.566, 3.101], [9.306, 6.719, 8.752], [5.678, 6.93, 0.453], [8.528, 2.037, 1.704]]}}, "structure_relaxed_by_dft": {"cubic_cell_side_angstrom": 10.09, "positions_angstrom": {"Al": [[6.741, 0.741, 4.866], [2.798, 5.298, 8.748], [8.53, 9.302, 10.068], [5.113, 6.005, 6.612], [7.206, 9.286, 2.689], [6.366, 3.618, 5.341], [5.402, 5.542, 3.744], [0.035, 3.895, 8.58], [9.02, 8.798, 5.761], [6.755, 4.126, 8.453], [6.138, 1.102, 10.002], [2.123, 2.072, 3.575], [6.892, 8.588, 7.642], [2.943, 1.932, 9.029], [4.192, 8.717, 7.683], [4.593, 8.376, 4.512], [3.017, 4.566, 5.415], [5.185, 1.434, 7.254], [1.542, 9.473, 9.637]], "O": [[1.45, 1.069, 9.208], [5.581, 1.885, 5.592], [10.045, 8.721, 9.367], [8.327, 7.704, 6.982], [2.623, 8.912, 8.34], [2.325, 0.382, 4.134], [3.451, 6.506, 9.886], [5.929, 4.987, 9.708], [6.04, 9.807, 1.179], [9.99, 3.378, 0.206], [6.9, 7.472, 2.248], [1.024, 5.374, 8.527], [3.107, 3.659, 9.349], [8.464, 4.544, 8.439], [3.812, 8.16, 2.976], [7.951, 0.761, 9.479], [2.005, 9.197, 1.244], [9.888, 0.246, 6.131], [9.253, 4.117, 2.585], [7.909, 2.675, 5.623], [6.512, 2.498, 1.002], [8.816, 9.649, 1.652], [0.175, 2.893, 7.18], [7.362, 9.889, 6.309], [7.623, 0.986, 3.386], [9.852, 5.658, 4.94], [6.296, 2.363, 8.306], [8.565, 8.568, 4.049], [6.239, 4.679, 6.833], [5.782, 9.567, 3.975], [5.278, 6.813, 5.008], [5.518, 9.892, 8.09], [3.494, 5.325, 7.045], [1.978, 3.246, 4.908], [4.642, 4.301, 4.801], [2.399, 6.041, 4.67], [0.734, 8.089, 5.57], [7.423, 8.083, 9.366], [6.976, 4.797, 4.013], [0.712, 7.26, 3.121], [5.425, 7.406, 7.686], [3.454, 2.243, 2.471], [4.291, 1.349, 10.074], [1.653, 4.79, 1.707], [3.459, 1.567, 7.37], [4.675, 5.568, 2.162], [9.459, 5.995, 0.868], [3.843, 8.949, 5.988], [0.392, 1.814, 3.137]], "Si": [[0.119, 4.586, 1.308], [0.949, 6.741, 4.678]], "Y": [[9.797, 3.432, 4.815], [2.562, 6.767, 1.859], [8.626, 1.509, 7.392], [8.523, 6.318, 3.072], [1.978, 0.111, 6.354], [4.554, 3.58, 1.029], [3.973, 0.125, 2.057], [0.459, 9.552, 3.114], [9.295, 6.693, 8.73], [5.682, 6.927, 0.463], [8.536, 2.038, 1.7]]}}, "run_times": ["a learned potential's quench at 7 K/ps in LAMMPS, 4 melts to a run, 4 runs (400 to 402 atoms): 2,467 to 4,592 s each on 4 vCPUs (AMD EPYC, Intel Xeon).", "a learned potential's quench of 6 small cells in LAMMPS (81 atoms): 138 s on 4 vCPUs (AMD EPYC).", "r²SCAN relaxation, 6 runs (81 atoms): 33 to 120 s each on 16 vCPUs (AMD EPYC, Intel Xeon).", "r²SCAN single point, 6 runs (81 atoms): 5 to 11 s each on 16 vCPUs (AMD EPYC).", "HSE06 single point, 6 runs (81 atoms): 11 to 36 s each on 16 vCPUs (AMD EPYC, Intel Xeon)."]}